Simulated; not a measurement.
{"formula": "Pu3CI5", "space_group": "P-1", "property": "a calculation that gave no result", "of": {"calculation": "relaxation and ground state"}, "method": {"name": "r²SCAN+U (U = 1 eV on Pu)", "program": "dft"}, "structure": {"left_out_as_possibly_compressed": true, "relaxed_in": null, "starting_structure": "a guess, made by putting other elements into another crystal's structure, and relaxing or resizing it with learned potentials"}, "notes_on_the_results": {"notes": ["It was stopped before it finished."]}, "run_times": {"relaxation_and_ground_state": ["The learned potential PET-OMat, first guess at the structure, which DFT may not use (18 atoms): 11 s on 4 vCPUs (AMD EPYC).", "r²SCAN+U single point, with its SCF unconverged, 4 runs (18 k-points, spin-polarised): from 2.1 min (18 atoms) to 17 min (36 atoms, light settings) on 16 vCPUs, summing to 48 min.", "r²SCAN+U single point, with its SCF unconverged (36 atoms, 48 k-points, spin-polarised): 28 min on 32 vCPUs (Intel Xeon).", "r²SCAN+U single point, 46 runs (spin-polarised): from 97 s (18 atoms, 36 k-points, light settings) to 75 min (36 atoms, 18 k-points, light settings) on 16 vCPUs, summing to 8.4 h.", "r²SCAN+U single point, 9 runs (36 atoms, spin-polarised): from 12 min (18 k-points, light settings) to 83 min (48 k-points) on 32 vCPUs (Intel Xeon), summing to 4.2 h.", "r²SCAN+U search for the lowest filling of the orbitals (18 atoms, 8 k-points, spin-polarised, light settings): 32 min on 4 vCPUs (Intel Xeon).", "r²SCAN+U search for the lowest filling of the orbitals (36 atoms, 4 k-points, spin-polarised, light settings): 13 min on 16 vCPUs (Intel Xeon).", "r²SCAN+U relaxation, with its SCF unconverged, 3 runs (spin-polarised): from 18 min (36 atoms, 18 k-points) to 20 min (18 atoms, 36 k-points, 4 steps) on 16 vCPUs (Intel Xeon), summing to 56 min.", "r²SCAN+U relaxation, with its SCF unconverged (36 atoms, 48 k-points, spin-polarised): 16 min on 32 vCPUs (Intel Xeon).", "r²SCAN+U relaxation, 4 runs (spin-polarised): from 23 min (36 atoms, 48 k-points, 2 steps) to 3.6 h (36 atoms, 18 k-points, 11 steps) on 32 vCPUs (Intel Xeon), summing to 6.8 h.", "r²SCAN+U relaxation, 5 runs (spin-polarised): from 17 min (18 atoms, 36 k-points, 6 steps) to 29 min (36 atoms, 18 k-points, 8 steps) on 16 vCPUs (Intel Xeon), summing to 1.8 h.", "r²SCAN+U relaxation, unfinished (36 atoms, 24 k-points, spin-polarised): 5.0 h on 32 vCPUs (Intel Xeon).", "r²SCAN+U single point with band energies, 2 runs (36 atoms, spin-polarised): 10 min (12 k-points, bands at 13 k-points) and 38 min (48 k-points, bands at 77 k-points) on 16 vCPUs (Intel Xeon).", "r²SCAN+U single point with band energies (36 atoms, 48 k-points, bands at 39 k-points, spin-polarised): 10 min on 32 vCPUs (Intel Xeon).", "r²SCAN+U+SOC single point with band energies, with its SCF unconverged, 2 runs (36 atoms, 12 k-points, bands at 13 k-points): 84 min to 3.4 h each on 32 vCPUs.", "r²SCAN+U+SOC single point with band energies (36 atoms, 12 k-points, bands at 13 k-points): 3.0 h on 32 vCPUs (Intel Xeon).", "Together these used 998 vCPU-hours."]}}